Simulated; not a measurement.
{"film": "amorphous InGaZnO₄ of low density (5.53 g/cm³)", "defect": "one Cl in place of an O", "series": "Cl atoms in place of O in amorphous InGaZnO₄ of low density (5.53 g/cm³), from site to site", "method": "Plane-wave PAW DFT in our DFT code, at the one k-point (¼, ¼, ¼) and at the film's own fixed lattice. r²SCAN found the structures, with the middle of a smooth cutoff at 330 eV in the searches and then at 540 eV. HSE06, DD-PBE0 and HISS are single points at those structures, at 510 eV. DD-PBE0 has 1/ε∞ = 0.292 of exact exchange, by the film's calculated ε∞, and HISS is a double range-separated hybrid. An even number of electrons was relaxed without spin, and then tested for a lower magnetic state in r²SCAN, but not in the hybrids. \"HSE06, relaxed\" is no single point, but has each structure converged again in HSE06. At each charge DFT relaxed starting structures about the site. Where a first round of those gave a form of the wanted sort, with an even number of electrons, a learned potential proposed more. The lowest form of that sort was taken, which needn't be the lowest in the cell. Where hops were searched, it then settled, step by step, into any lower minimum that it reaches with its charge kept, either over less than 0.2 eV or, if that minimum is no hop away, by a way no higher than its lowest hop. The film wasn't annealed about it. At +1 it's the ion Cl⁻ at the chosen O's site, or within 2.5 Å of it. At −1, r²SCAN searched for a form that traps two further electrons on metals, of which one lies within 4.2 Å of that site or of the ion. Where there is none, or the level (+1/−1) lies over the conduction edge, it's a shallow donor as far as this search shows, and any such trap is at most metastable. Its starts had the ion at or beside its site, so that form and level are for an ion that has had no time to diffuse away. Parting into a neutral vacancy and a distant ion is often lower, and is estimated apart, where both were calculated. That adds the vacancy's formation energy to that of the added ion that is its cell's lowest in r²SCAN, with no interaction or barrier. Charge 0 wasn't searched, since all three traps of one electron that we tested gave it to the band in a larger cell. A hop moves the defect by over 1.5 Å, or changes which anions are bonded to each other. It keeps its charge all the way, and in r²SCAN has a barrier back of at least 0.15 eV. Ways on which the charge leaves for a band weren't aimed at, and don't count. A move of under 2.5 Å counts only if the ion both loses a metal and gains one. Changing places with an O was hardly searched. A hop may only cross the void that it's in, and leaving that can take several times as much, so the lowest doesn't show how mobile it is. Its hops were aimed at places between the film's atoms. Most leave its own site vacant, though an O may move in. Those by way of a second vacancy, which may be far lower, weren't searched. A hop's barrier is r²SCAN's highest saddle over the start, with no zero-point energy or correction for images. Where it has several, those within 0.1 eV of that one were tested too, and some lower ones, as where its prefactor is large. Its rate adds the waiting time over any of them that lengthens the wait by a quarter or more in some method. An untested one may still be the slowest. A rate is along that one way, and counts no time in any minimum but the start. A hop's end may fall further. A single hop may be undone, so these aren't the activation energies of diffusion. Climbing-image nudged elastic bands (NEBs) ran towards the likeliest neighbouring minima. A saddle was sought at each hump, and any that converged was relaxed down both sides, until saddles, or NEBs with no hump, joined the two ends, or a few rounds had run. The lowest hops found are given, with each sort of end in turn. Rates are from harmonic transition-state theory with quantum modes and no thermal expansion, times Skodje and Truhlar's tunnelling factor for a parabolic barrier. A prefactor is one saddle's rate divided by exp(−barrier/kT), so it includes the zero-point energy, which the barrier leaves out. Every method's rate has r²SCAN's prefactor, in which any other mode within 15 cm⁻¹ of zero counts as 15. The modes are the whole cell's, at the lower cutoff. Structures and charges are r²SCAN's. A way that was still unjoined after a few rounds of NEBs was dropped, unless those put it under every joined hop, in which case more were run. In, Ga and Zn count as bonded to O, F or N within 2.65, 2.35 and 2.5 Å, and to Cl within 0.35 more. Two anions are bonded within 2.1 Å, or 2.3 with Cl. A metal's count of O leaves out an added O₂. Its bond to O is broken or made if it passes that length by 0.15 Å on both sides.", "film's_making": "The film is modelled by 8 cubic, periodic and stoichiometric cells of 168 atoms, with no surface and no hydrogen of their own. A learned potential cooled each from a melt, at 10 K/ps from 1,900 to 700 K, in a swollen box that it then released, which left it less dense, with wider voids. r²SCAN relaxed the cells to zero pressure, though a cube keeps a shear stress of about 1 GPa, and aged them: it put a vacancy (neutral, and +2) or a proton at each O, or a hydride beside each metal atom, relaxed, undid that and relaxed again, and kept any form that was over 0.04 eV lower with no O–O or metal–metal bond. A wider search can still find lower ones. A sputtered or ALD film isn't made so, and its structure may differ.", "known_errors": "At 14 sites of seven such defects in two compositions, r²SCAN's search was repeated with about twice the starts and paths. Two, of F and Cl in an O's place, found lower starts and hadn't ended. Of the others' 14 lowest barriers, eight stayed within 0.05 eV, and six fell, by 3 to 23%, so a lower hop is often missed. Converged again in cells four times as large, in r²SCAN at the lower cutoff, 13 barriers moved by 0.06 eV (root mean square; 4% of their mean), and one of them by about 20%. Another, which moves 26 atoms, didn't converge there. At the same structures, 94 r²SCAN barriers, none of them O₂'s, differed in VASP by 0.05 eV (root mean square; 4% of their mean), and the oxide ion's by 9%. Against the RPA at the same structures, 131 barriers of F, Cl, N₂ and the oxide ion differed by 8% in r²SCAN, 4% in HSE06, 5% in DD-PBE0 and 14% in HISS (root mean squares, over their mean of 1.3 eV). These defects' prefactors weren't tested, and nor was the harmonic approximation.", "lab_check": "We know of no measured barrier or rate that is surely this defect's, so these values are unchecked.", "cell": {"atoms": "In24 Ga24 Zn24 O96", "side_Å": 13.19, "film's_density_g/cm³": 5.53}, "site": "cell 8, site 85 (In2Zn), an O that was chosen at random, apart from its cell's others", "charges": [{"charge": "+1", "start": {"it_is": "a chloride ion", "its_anions": [{"atom": "Cl", "its_metals_(and_how_many_O_each_has)": "In at 2.49 Å (5 O), In at 2.51 Å (5 O), Zn at 2.62 Å (3 O)", "Bader_charge_e": -0.62}]}, "search": "18 relaxations at neighbouring places, 13 NEBs and 2 saddles, some of which may be the same", "hops": [{"hop": "Cl changes places with an O", "its_move_Å": 3.43, "its_metals": {"kept": "In", "lost": "InZn", "gained": "InZn"}, "from_its_site_at_the_start_and_the_end_Å": [0.7, 2.8], "an_O_ends_within_1_Å_of_where_it_was": true, "saddles_on_the_way": 1, "film's_change": {"furthest_move": "Cl by 3.43 Å", "move_over_0.5_Å": "1 Cl, 1 O and 1 Zn", "bonds_broken": "1 In–O and 1 Zn–O", "bonds_made": "1 In–O and 1 Zn–O"}, "saddle": {"its_unstable_mode_moves_most": "O", "its_anions": [{"atom": "Cl", "its_metals_(and_how_many_O_each_has)": "Zn at 2.37 Å (3 O), Zn at 2.51 Å (4 O), In at 2.80 Å (6 O), In at 2.96 Å (5 O)", "Bader_charge_e": -0.67}], "moving_O's_metals": "Zn at 1.87 Å (4 O), In at 1.97 Å (5 O), In at 2.51 Å (6 O)", "atoms_within_3.5_Å_of_the_moving_O_xyz": "O 0.00 0.00 0.00; Zn -1.13 -0.50 -1.41; In -0.47 1.60 1.06; In -0.28 -2.09 1.37; Cl 2.30 -1.17 0.76; O -1.94 -1.94 -0.19; O -2.75 1.22 0.64; O 1.81 1.98 1.53; O -1.70 -1.09 2.49; O -2.39 0.80 -2.25; In 1.26 2.10 -2.48", "imaginary_wavenumber_cm⁻¹": 116}, "end": {"it_is": "a chloride ion", "its_anions": [{"atom": "Cl", "its_metals_(and_how_many_O_each_has)": "Zn at 2.29 Å (3 O), In at 2.53 Å (5 O), In at 2.68 Å (5 O)", "Bader_charge_e": -0.64}]}, "end_over_the_start_eV": {"r²SCAN": 0.23, "HSE06": 0.23, "DD-PBE0": 0.24, "HISS": 0.23, "HSE06, relaxed": 0.23}, "barrier_eV": {"r²SCAN": 2.84, "HSE06": 3.0, "DD-PBE0": 3.09, "HISS": 3.33, "HSE06, relaxed": 2.99}, "barrier's_range_across_methods": {"eV": 0.49, "percent_of_their_mean": 16}, "zero-point_change_eV": -0.05, "rates": {"100 °C": {"prefactor_THz": 520.0, "log10_of_the_rate_per_second": {"r²SCAN": -23.6, "HSE06": -25.9, "DD-PBE0": -27.0, "HISS": -30.2, "HSE06, relaxed": -25.7}, "range_in_decades": 6.6}, "250 °C": {"prefactor_THz": 450.0, "log10_of_the_rate_per_second": {"r²SCAN": -12.7, "HSE06": -14.3, "DD-PBE0": -15.1, "HISS": -17.4, "HSE06, relaxed": -14.2}, "range_in_decades": 4.7}, "400 °C": {"prefactor_THz": 420.0, "log10_of_the_rate_per_second": {"r²SCAN": -6.6, "HSE06": -7.9, "DD-PBE0": -8.5, "HISS": -10.3, "HSE06, relaxed": -7.8}, "range_in_decades": 3.7}}}]}], "note_on_the_runs": "A run of rough relaxations has up to four, with the time of all and the steps of the longest.", "run_times": ["rough r²SCAN relaxations of a search, in our DFT code, 5 runs (168 atoms): 602 to 1,963 s each on 4 vCPUs (AMD EPYC, Intel Xeon).", "rough r²SCAN bands, with their saddles and descents, in our DFT code, 13 runs (168 atoms): 218 to 2,653 s each on 4 vCPUs (AMD EPYC, Intel Xeon).", "r²SCAN saddle search and single point, in our DFT code (168 atoms): 216 s on 8 vCPUs (AMD EPYC).", "single points in HSE06, DD-PBE0, HISS, with the search for lower states, in our DFT code, 2 runs (168 atoms): 62 to 82 s each on one H100.", "HSE06 saddle search and single point, in our DFT code (168 atoms): 32 s on one H100.", "r²SCAN relaxation and single point, in our DFT code (168 atoms): 180 s on 8 vCPUs (AMD EPYC).", "HSE06 relaxation and single point, in our DFT code (168 atoms): 28 s on one H100.", "the whole cell's rough r²SCAN force constants, by finite differences, in our DFT code, 2 runs (168 atoms): 198 to 263 s each on one H100."]}